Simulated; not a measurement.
{"subject": "Diffusion of the Cu interstitial along the coincidence interface of Al-terminated θ-CuAl2(001) with TiN(001)", "series": ["Interstitials diffusing along the coincidence interface of Al-terminated θ-CuAl2(001) with TiN(001), in which the moving element changes", "Diffusion of the Cu interstitial along interfaces of CuAl2 (θ phase), in which the liner or cap changes"], "method": "Plane-wave PAW r²SCAN, at a cutoff of 510 eV, with no spin–orbit coupling, zero-point energy, tunnelling or entropy. The periodic cell has 136 sites and one defect, 8.5 Å from its images. Its size is fixed, as are the atoms at its second interface, 15.1 Å away through the CuAl2 and 8.5 Å on the other side. The perfect crystal's cell has 96 sites, and meshes that are about as dense. A learned potential proposed the defect's forms and the hops between them, some of several atoms at once, from 4.5 Å into the CuAl2, where heights are negative, to 1.0 Å beyond the interface. An optimiser of ours then relaxed on r²SCAN's forces the forms that might be lowest, and the forms and saddles of the lowest routes, aiming at 0.03 eV/Å, on 5 k-points and with a Gaussian smearing of 0.25 eV. Those runs had no spin. Hops in which atoms pass from site to site in a ring round the cell, or that take an antisite about half its width from the rest of the defect, were left out. Each relaxed hop was traced from end to end, in steps that move no atom by more than about 1 Å, so a short one may have no points but its ends and its top. No frequencies were calculated. Each energy is a single point on 35 k-points, with a search for lower electronic states, extrapolated from a smearing of 0.15 eV. There the program solves a few k-points and interpolates to the rest, and the search's trials take a coarser mesh. The other methods are such single points on r²SCAN's deciding structures, on 35 k-points, scaled to their own volume of CuAl2: PBEsol (480 eV, lengths × 1.0011) and RPBE (480 eV, lengths × 1.0199). Lengths, charges and moments are r²SCAN's. A route is a chain of hops that carries the defect on without end, at least partly along the named direction, and its migration barrier is its highest point over that defect's lowest form. Forms with Cu on the other element's site, beside an extra atom of that, were sought too, and a barrier counts from one if it's lowest. Hops to them weren't sought systematically, though any that turned up count, and that atom wasn't followed away. The clean interface has the crystal's composition, and a strongly bound defect may mean that a real one doesn't. Each migration barrier counts from the lowest state in its own cell, so where the interface binds the mover it can have a higher one than the crystal and still carry more.", "known_errors": "In random cases without a gap, a second search, twice as hard and on another potential, changed the easiest direction's value by 0.03 eV on average (2% of the mean value), and by over 0.1 eV in 4 of 32, and the other direction's by 0.02 eV on average (1% of the mean value), and by over 0.1 eV in 3 of 32. In tests, mostly of metals' grain boundaries, a new search in a cell of about twice the area changed the easiest direction's value by 0.15 eV on average (8% of the mean value), and by over 0.1 eV in 7 of 12, and the other direction's by 0.13 eV on average (6% of the mean value), and by over 0.1 eV in 3 of 11. One ordered boundary or interface at 0 K isn't a real one, which is more disordered and has many routes.", "lab_check": "This sort missed its lab check, of activation energies along wires' interfaces. Differences between liners or caps were off by 0.39 eV, or 128% of their measured size. Real liners and caps are often amorphous, and ours are crystals.", "clean_interface": {"method": "r²SCAN", "surface_cells_of_wire_and_partner": [1, 4], "angle_between_their_shortest_lattice_vectors_deg": 0.0, "wire_strain_percent": 0, "partner_principal_strains_percent": [0.3, 0.3], "wire_thickness_A": 15.1, "partner_thickness_A": 8.5, "wire_atoms_in_a_full_layer": 12, "wire_atoms_added_at_the_interface": 0, "wires_outer_layers": [{"atoms": 8, "spacing_from_the_partners_first_layer_A": 2.02}, {"atoms": 4, "spacing_from_the_partners_first_layer_A": 3.23}], "pairs_across_the_interface": {"Al-N": {"shortest_A": 1.96, "within_2.3_A": {"pairs_per_nm2": 11.1, "mean_A": 1.96}}, "Al-Ti": {"shortest_A": 2.92, "within_3.37_A": {"pairs_per_nm2": 44.4, "mean_A": 2.97}}, "Cu-N": {"shortest_A": 3.82}, "Cu-Ti": {"shortest_A": 3.28, "within_3.5_A": {"pairs_per_nm2": 5.6, "mean_A": 3.28}}}, "work_of_separation_J_m2": 1.68, "work_of_adhesion_against_a_perfect_face_J_m2": 1.68, "work_of_parting_one_layer_within_the_wire_J_m2": 2.53, "found_by": "learned potentials' searches over translations and the number of the wire's formula units, with the lowest forms relaxed in r²SCAN. The orientation and termination were chosen, and the interface was kept sharp."}, "in_the_perfect_crystal": [{"defect": "the Cu interstitial", "searched": {"PET-MAD": {"starts": 88, "forms": 2, "paths": 54}, "r²SCAN": {"forms": 2, "paths": 1}}, "forms": [{"form": "A", "atoms_between_sites": ["Cu"], "Cu_atom_farthest_off_a_site": {"neighbours_A": {"Al": [2.25, 2.27, 2.27, 2.5, 2.5], "Cu": [2.56, 2.56, 2.56, 2.57]}, "next_atom_beyond_those_A": 3.54, "Voronoi_volume_A3": 11.9, "from_the_nearest_Cu_site_A": 2.59}, "host_atoms_well_off_their_sites": 1, "over_the_lowest_form_eV": {"r²SCAN": 0.0}}, {"form": "B", "atoms_between_sites": ["Al", "Al", "Cu", "Cu"], "Cu_atom_farthest_off_a_site": {"neighbours_A": {"Al": [2.26, 2.27, 2.29, 2.51, 2.58], "Cu": [2.49, 2.5, 2.53, 2.64]}, "next_atom_beyond_those_A": 3.76, "Voronoi_volume_A3": 12.2, "from_the_nearest_Cu_site_A": 2.44}, "host_atoms_well_off_their_sites": 2, "over_the_lowest_form_eV": {"r²SCAN": 1.67}}], "main_hops": [{"hop": 1, "between_forms": ["A", "A"], "atoms_that_move_A": [["Cu", 2.97]], "Cu_at_the_top": {"neighbours_A": {"Al": [2.21, 2.25, 2.32, 2.38, 2.76, 2.88], "Cu": [2.52, 2.74]}, "next_atom_beyond_those_A": 3.27, "Voronoi_volume_A3": 13.2}, "top_over_its_two_ends_eV": {"r²SCAN": [0.74, 0.74]}, "top_over_the_lowest_form_eV": {"r²SCAN": 0.74}}], "lowest_route_in_any_direction": {"hops_in_a_repeat": 2, "repeat_A": 4.8, "highest_hop": 1, "migration_barrier_eV": {"r²SCAN": 0.74, "PBEsol": 0.68, "RPBE": 0.6}}}], "at_the_interface": [{"defect": "the Cu interstitial", "searched": {"PET-MAD": {"starts": 158, "forms": 27, "paths": 526}, "r²SCAN": {"forms": 8, "paths": 1, "further_tops_looked_at": 6}}, "forms": [{"form": "A", "atoms_between_sites": ["Cu"], "Cu_atom_farthest_off_a_site": {"height_A": -1.82, "neighbours_A": {"Al": [2.4, 2.4, 2.45, 2.45, 2.48, 2.48]}, "next_atom_beyond_those_A": 2.82, "Voronoi_volume_A3": 13.4, "from_the_nearest_Cu_site_A": 3.02}, "host_atoms_well_off_their_sites": 1, "over_the_lowest_form_eV": {"r²SCAN": 0.0}}, {"form": "B", "atoms_between_sites": ["Cu", "Cu"], "Cu_atom_farthest_off_a_site": {"height_A": -1.85, "neighbours_A": {"Al": [2.4, 2.4, 2.42, 2.42, 2.43, 2.44]}, "next_atom_beyond_those_A": 2.85, "Voronoi_volume_A3": 13.2, "from_the_nearest_Cu_site_A": 2.99}, "host_atoms_well_off_their_sites": 2, "over_the_lowest_form_eV": {"r²SCAN": 0.36}}, {"form": "C", "atoms_between_sites": ["Cu", "Cu"], "Cu_atom_farthest_off_a_site": {"height_A": -1.87, "neighbours_A": {"Al": [2.4, 2.42, 2.43, 2.44, 2.45, 2.45]}, "next_atom_beyond_those_A": 2.88, "Voronoi_volume_A3": 13.3, "from_the_nearest_Cu_site_A": 2.98, "Bader_charge_e": -2.38}, "host_atoms_well_off_their_sites": 2, "over_the_lowest_form_eV": {"r²SCAN": 0.61}}, {"form": "D", "atoms_between_sites": ["Cu", "Cu", "Cu"], "Cu_atom_farthest_off_a_site": {"height_A": -1.95, "neighbours_A": {"Al": [2.33, 2.34, 2.36, 2.36, 2.36, 2.43]}, "next_atom_beyond_those_A": 2.94, "Voronoi_volume_A3": 12.8, "from_the_nearest_Cu_site_A": 2.99}, "host_atoms_well_off_their_sites": 3, "over_the_lowest_form_eV": {"r²SCAN": 0.79}}, {"form": "E", "atoms_between_sites": ["Cu", "Cu", "Cu"], "Cu_atom_farthest_off_a_site": {"height_A": -1.95, "neighbours_A": {"Al": [2.34, 2.34, 2.35, 2.35, 2.36, 2.38]}, "next_atom_beyond_those_A": 3.02, "Voronoi_volume_A3": 12.8, "from_the_nearest_Cu_site_A": 3.01}, "host_atoms_well_off_their_sites": 3, "over_the_lowest_form_eV": {"r²SCAN": 0.81}}, {"form": "F", "atoms_between_sites": ["Cu", "Cu"], "Cu_atom_farthest_off_a_site": {"height_A": -1.92, "neighbours_A": {"Al": [2.33, 2.36, 2.4, 2.41, 2.45, 2.51]}, "next_atom_beyond_those_A": 2.88, "Voronoi_volume_A3": 13.0, "from_the_nearest_Cu_site_A": 2.92, "Bader_charge_e": -2.51}, "host_atoms_well_off_their_sites": 2, "over_the_lowest_form_eV": {"r²SCAN": 0.89}}, {"form": "G", "atoms_between_sites": ["Cu", "Cu", "Cu"], "Cu_atom_farthest_off_a_site": {"height_A": -2.05, "neighbours_A": {"Al": [2.41, 2.41, 2.5, 2.5, 2.51, 2.51, 2.72, 2.72], "Cu": [3.0, 3.0], "Ti": [3.13]}, "next_atom_beyond_those_A": 3.71, "Voronoi_volume_A3": 13.3, "from_the_nearest_Cu_site_A": 3.0}, "host_atoms_well_off_their_sites": 3, "over_the_lowest_form_eV": {"r²SCAN": 0.96}}], "main_hops": [{"hop": 1, "between_forms": ["B", "A"], "atoms_that_move_A": [["Cu", 3.07]], "Cu_at_the_top": {"height_A": -2.59, "neighbours_A": {"Al": [2.24, 2.25, 2.35, 2.43, 2.61], "Cu": [2.59]}, "next_atom_beyond_those_A": 2.99, "Voronoi_volume_A3": 14.9}, "top_over_its_two_ends_eV": {"r²SCAN": [1.43, 1.78]}, "top_over_the_lowest_form_eV": {"r²SCAN": 1.78}}], "lowest_route_along_[010]": {"hops_in_a_repeat": 2, "repeat_A": {"[010]": 6.0, "[-100]": 0.0}, "highest_hop": 1, "migration_barrier_eV": {"r²SCAN": 1.78, "PBEsol": 1.7, "RPBE": 1.47}}, "lowest_route_along_[-100]": {"hops_in_a_repeat": 2, "repeat_A": {"[010]": 0.0, "[-100]": 6.0}, "highest_hop": 1, "migration_barrier_eV": {"r²SCAN": 1.78, "PBEsol": 1.7, "RPBE": 1.47}}}], "result": {"in the perfect crystal": {"migration_barrier_eV": {"r²SCAN": 0.74, "PBEsol": 0.68, "RPBE": 0.6}}, "along [010]": {"migration_barrier_eV": {"r²SCAN": 1.78, "PBEsol": 1.7, "RPBE": 1.47}}, "along [-100]": {"migration_barrier_eV": {"r²SCAN": 1.78, "PBEsol": 1.7, "RPBE": 1.47}}, "segregation_energy_eV_negative_if_bound": {"r²SCAN": -1.54, "PBEsol": -1.49, "RPBE": -1.35}, "easiest_top_over_the_lowest_state_in_the_perfect_crystal_eV": {"r²SCAN": 0.24, "PBEsol": 0.21, "RPBE": 0.12}, "easiest_direction_less_the_perfect_crystal_eV": {"r²SCAN": 1.04, "PBEsol": 1.03, "RPBE": 0.87}, "agreement": "The methods agree on the sign. In r²SCAN, PBEsol and RPBE the migration barrier is higher along the interface. They span 0.17 eV, or 16% of the largest.", "with_the_segregation_energy_counted": {"about": "That difference plus the segregation energy is the change in the activation energy of the flux that this defect carries, while it's dilute and in equilibrium with the perfect crystal. A strongly bound one soon fills its sites, and then gains less. Another defect may carry more.", "easiest_direction_less_the_perfect_crystal_eV": {"r²SCAN": -0.5, "PBEsol": -0.47, "RPBE": -0.48}, "agreement": "The methods agree on the sign. In r²SCAN, PBEsol and RPBE that flux has a lower activation energy along the interface. They span 0.03 eV, or 6% of the largest."}, "log10_rates": {"about": "The common logarithm of (kT/h) exp(−E/kT), per second, with that migration barrier as E. The prefactor is assumed, and entropies and correlation are left out, so it may be off by a few powers of ten. It's for a defect that is already there.", "at_100_C": {"easiest direction": {"r²SCAN": -11.2, "PBEsol": -10.1, "RPBE": -7.0, "spread": 4.2}, "perfect crystal": {"r²SCAN": 2.9, "PBEsol": 3.7, "RPBE": 4.8, "spread": 1.9}}, "at_400_C": {"easiest direction": {"r²SCAN": -0.2, "PBEsol": 0.4, "RPBE": 2.1, "spread": 2.3}, "perfect crystal": {"r²SCAN": 7.6, "PBEsol": 8.1, "RPBE": 8.7, "spread": 1.1}}}}, "structures": {"of": "the Cu interstitial, at the interface, relaxed in r²SCAN", "cell_A": [[6.0007, 6.0007, 0.0], [-6.0007, 6.0007, 0.0], [0.0, 0.0, 23.5933]], "interface_at_z_A": 11.8, "symbols": "Al Al Al Al Ti N Ti N Ti N Ti N Al Al Al Al Ti N Ti N Ti N Ti N Cu Cu Cu Cu Al Al Al Al Al Al Al Al Al Al Al Al Al Al Al Al Al Al Al Al Ti N Ti N Ti N Ti N Ti N Ti N Ti N Ti N Ti N Ti N Ti N Ti N Al Al Al Al Al Al Al Al Al Al Al Al Al Al Al Al Al Al Al Al Ti N Ti N Ti N Ti N Ti N Ti N Ti N Ti N Ti N Ti N Ti N Ti N Cu Cu Cu Cu Cu Cu Cu Cu Cu Cu Cu Cu Cu Cu Cu Cu Cu Cu Cu Cu Cu", "lowest_form_A": [[1.0, 2.01, 22.21], [5.01, 4.0, 22.21], [4.0, 1.0, 22.21], [2.01, 5.01, 22.21], [4.49, 1.49, 19.11], [3.0, 0.0, 19.08], [4.51, 4.49, 19.11], [3.0, 3.0, 19.1], [1.51, 4.51, 19.11], [0.0, 3.0, 19.08], [1.49, 1.51, 19.11], [0.0, 0.0, 19.1], [1.0, 8.01, 22.21], [5.01, 10.0, 22.21], [4.0, 7.0, 22.21], [2.01, 11.01, 22.21], [4.49, 7.49, 19.11], [3.0, 6.0, 19.08], [4.51, 10.49, 19.11], [3.0, 9.0, 19.1], [1.51, 10.51, 19.11], [0.0, 9.0, 19.08], [1.49, 7.51, 19.11], [0.0, 6.0, 19.1], [0.0, 0.0, 21.01], [3.0, 3.0, 21.01], [0.0, 6.0, 21.01], [3.0, 9.0, 21.01], [3.96, 5.04, 1.0], [2.04, 0.96, 1.01], [0.95, 3.96, 1.0], [5.05, 2.04, 1.0], [0.96, 2.04, 3.4], [5.03, 3.97, 3.39], [3.96, 0.96, 3.39], [2.04, 5.04, 3.39], [3.96, 5.04, 5.81], [2.04, 0.96, 5.79], [0.96, 3.96, 5.8], [5.06, 2.06, 5.77], [0.94, 2.06, 8.1], [5.06, 3.94, 8.15], [3.97, 0.97, 8.01], [2.05, 5.06, 8.14], [4.44, 4.56, 10.78], [1.36, 1.63, 10.81], [1.48, 4.48, 10.79], [4.66, 1.66, 10.76], [3.0, -0.0, 12.79], [1.5, 4.5, 12.76], [3.0, 3.0, 12.87], [1.5, 1.5, 12.75], [-0.0, 3.0, 12.87], [4.5, 1.5, 12.72], [-0.01, -0.01, 12.87], [4.49, 4.5, 12.75], [1.5, 4.5, 14.88], [-0.0, 3.0, 14.91], [1.5, 1.5, 14.88], [-0.0, 0.0, 14.9], [4.49, 1.5, 14.87], [3.0, 0.0, 14.88], [4.49, 4.5, 14.88], [3.0, 3.0, 14.9], [0.0, 3.0, 17.01], [4.5, 1.5, 17.04], [0.0, -0.0, 17.01], [4.5, 4.5, 17.04], [3.0, 0.0, 17.0], [1.5, 4.5, 17.04], [3.0, 3.0, 17.01], [1.5, 1.5, 17.04], [3.96, 11.05, 1.01], [2.05, 6.96, 1.0], [0.95, 9.96, 1.0], [5.05, 8.04, 1.0], [0.96, 8.03, 3.39], [5.04, 9.96, 3.4], [3.96, 6.96, 3.39], [2.04, 11.04, 3.39], [3.96, 11.04, 5.79], [2.04, 6.96, 5.81], [0.94, 9.94, 5.77], [5.04, 8.04, 5.8], [0.94, 8.06, 8.15], [5.06, 9.94, 8.1], [3.94, 6.94, 8.14], [2.02, 11.02, 8.02], [4.62, 10.37, 10.8], [1.54, 7.45, 10.78], [1.33, 10.34, 10.76], [4.51, 7.52, 10.79], [3.0, 6.0, 12.85], [1.5, 10.5, 12.72], [2.99, 9.0, 12.87], [1.5, 7.5, 12.75], [-0.0, 9.0, 12.86], [4.49, 7.5, 12.76], [0.0, 6.01, 12.87], [4.49, 10.5, 12.75], [1.5, 10.5, 14.87], [-0.0, 9.0, 14.91], [1.5, 7.5, 14.88], [-0.0, 6.0, 14.9], [4.5, 7.5, 14.88], [3.0, 6.0, 14.9], [4.5, 10.5, 14.88], [3.0, 9.0, 14.9], [0.0, 9.0, 17.01], [4.5, 7.5, 17.04], [-0.0, 6.0, 17.0], [4.5, 10.5, 17.04], [3.0, 6.0, 17.01], [1.5, 10.5, 17.04], [3.0, 9.01, 17.01], [1.5, 7.5, 17.04], [3.0, 3.0, 23.41], [0.0, 0.0, 23.41], [0.0, 0.0, 2.21], [3.0, 3.0, 2.21], [3.0, 3.0, 4.61], [-0.0, 0.0, 4.61], [-0.01, 0.0, 7.03], [3.0, 3.01, 7.03], [2.98, 3.0, 9.55], [-0.02, 0.01, 9.55], [3.0, 9.0, 23.41], [0.0, 6.0, 23.41], [0.0, 6.0, 2.21], [3.0, 9.0, 2.21], [3.0, 9.0, 4.61], [0.0, 6.0, 4.61], [0.01, 6.0, 7.03], [3.0, 8.99, 7.03], [3.01, 8.99, 9.55], [0.0, 5.99, 9.55], [2.99, 0.0, 9.98]], "top_of_the_easiest_route_A": [[1.0, 2.01, 22.21], [5.01, 4.0, 22.21], [4.0, 1.0, 22.21], [2.01, 5.01, 22.21], [4.49, 1.49, 19.11], [3.0, 0.0, 19.08], [4.51, 4.49, 19.11], [3.0, 3.0, 19.1], [1.51, 4.51, 19.11], [0.0, 3.0, 19.08], [1.49, 1.51, 19.11], [0.0, 0.0, 19.1], [1.0, 8.01, 22.21], [5.01, 10.0, 22.21], [4.0, 7.0, 22.21], [2.01, 11.01, 22.21], [4.49, 7.49, 19.11], [3.0, 6.0, 19.08], [4.51, 10.49, 19.11], [3.0, 9.0, 19.1], [1.51, 10.51, 19.11], [0.0, 9.0, 19.08], [1.49, 7.51, 19.11], [0.0, 6.0, 19.1], [0.0, 0.0, 21.01], [3.0, 3.0, 21.01], [0.0, 6.0, 21.01], [3.0, 9.0, 21.01], [3.94, 5.08, 0.98], [2.02, 0.99, 1.0], [0.92, 3.99, 0.99], [5.03, 2.08, 0.99], [0.9, 2.11, 3.35], [5.0, 4.04, 3.39], [3.9, 1.03, 3.36], [1.98, 5.12, 3.36], [3.88, 5.2, 5.74], [1.98, 1.08, 5.77], [0.84, 4.06, 5.72], [5.01, 2.2, 5.69], [1.01, 2.05, 8.2], [4.91, 4.12, 8.1], [3.84, 1.43, 7.96], [1.87, 5.21, 8.0], [4.72, 4.31, 10.85], [1.58, 1.44, 10.78], [1.29, 4.49, 10.81], [4.59, 1.55, 10.74], [3.01, 0.01, 12.85], [1.53, 4.48, 12.78], [3.01, 2.98, 12.85], [1.51, 1.49, 12.76], [0.04, 2.97, 12.89], [4.5, 1.47, 12.75], [0.02, -0.01, 12.89], [4.52, 4.49, 12.78], [1.51, 4.49, 14.89], [0.0, 2.99, 14.92], [1.51, 1.49, 14.88], [0.01, -0.01, 14.91], [4.51, 1.48, 14.89], [3.0, -0.01, 14.89], [4.51, 4.49, 14.88], [3.01, 2.99, 14.9], [0.0, 3.0, 17.01], [4.5, 1.5, 17.04], [0.0, -0.01, 17.01], [4.51, 4.49, 17.04], [3.01, -0.0, 17.01], [1.51, 4.5, 17.05], [3.01, 3.0, 17.01], [1.5, 1.5, 17.04], [3.93, 11.07, 0.98], [2.02, 6.98, 1.01], [0.93, 9.99, 1.0], [5.03, 8.08, 1.0], [0.91, 8.1, 3.36], [4.97, 10.04, 3.38], [3.91, 7.02, 3.38], [1.99, 11.09, 3.38], [3.86, 11.14, 5.75], [1.92, 7.08, 5.81], [0.92, 10.07, 5.81], [4.99, 8.13, 5.72], [0.81, 8.2, 8.12], [5.12, 9.78, 7.96], [3.92, 7.09, 8.02], [2.1, 11.22, 8.13], [4.66, 10.23, 10.91], [1.41, 7.46, 10.74], [1.48, 10.48, 10.8], [4.59, 7.57, 10.8], [3.0, 5.98, 12.81], [1.52, 10.49, 12.76], [2.99, 8.97, 12.86], [1.52, 7.48, 12.74], [0.02, 8.95, 12.86], [4.51, 7.47, 12.76], [0.01, 6.0, 12.87], [4.49, 10.48, 12.81], [1.51, 10.49, 14.88], [0.01, 8.99, 14.91], [1.51, 7.49, 14.88], [0.01, 5.99, 14.91], [4.5, 7.48, 14.88], [3.01, 5.99, 14.89], [4.5, 10.49, 14.9], [3.01, 8.99, 14.91], [0.0, 8.99, 17.01], [4.5, 7.49, 17.04], [0.01, 6.0, 17.01], [4.5, 10.5, 17.05], [3.01, 6.0, 17.01], [1.5, 10.5, 17.04], [3.0, 8.99, 17.01], [1.5, 7.5, 17.04], [2.99, 3.01, 23.4], [-0.01, 0.02, 23.41], [-0.04, 0.05, 2.21], [2.97, 3.06, 2.18], [2.93, 3.1, 4.55], [-0.04, 0.08, 4.61], [-0.04, 0.1, 7.03], [2.86, 3.25, 6.92], [2.93, 3.16, 9.6], [-0.01, -0.0, 9.57], [2.99, 9.01, 23.4], [-0.01, 6.02, 23.4], [-0.05, 6.05, 2.2], [2.96, 9.05, 2.19], [2.93, 9.07, 4.58], [-0.08, 6.1, 4.61], [-0.18, 6.12, 7.06], [2.91, 9.11, 7.01], [2.99, 9.08, 9.54], [3.1, 5.84, 9.93], [4.44, -0.33, 9.2]]}, "run_times": ["search for forms and paths on the learned potential PET-MAD (137 atoms): 7,099 s on 16 vCPUs (AMD EPYC).", "r²SCAN relaxations of forms, paths and saddles in the DFT code, 10 runs (97 to 137 atoms): 303 to 2,120 s each on 8 vCPUs (AMD EPYC, Intel Xeon).", "search for forms and paths on the learned potential PET-MAD, 6 runs (97 to 137 atoms): 3 to 1,369 s each on 8 vCPUs (AMD EPYC).", "r²SCAN single point, with a search for lower electronic states, in the DFT code, 8 runs (137 atoms): 622 to 1,190 s each on 16 vCPUs (AMD EPYC 9755, Intel Xeon 6975P-C).", "PBEsol stresses of the perfect crystal, for its lattice, in the DFT code (6 atoms): 51 s on 16 vCPUs (AMD EPYC).", "PBEsol single point, with a search for lower electronic states, in the DFT code, 2 runs (137 atoms): 516 to 821 s each on 16 vCPUs (AMD EPYC 9755, Intel Xeon).", "RPBE stresses of the perfect crystal, for its lattice, in the DFT code (6 atoms): 49 s on 16 vCPUs (AMD EPYC).", "RPBE single point, with a search for lower electronic states, in the DFT code, 2 runs (137 atoms): 309 to 648 s each on 16 vCPUs (AMD EPYC, Intel Xeon).", "r²SCAN single point, with a search for lower electronic states, in the DFT code (136 atoms): 39 s on one H200.", "PBEsol single point, with a search for lower electronic states, in the DFT code (136 atoms): 20 s on one H200.", "RPBE single point, with a search for lower electronic states, in the DFT code (136 atoms): 23 s on one H200.", "r²SCAN single point, with a search for lower electronic states, in the DFT code, 4 runs (96 to 97 atoms): 340 to 665 s each on 8 vCPUs (AMD EPYC).", "PBEsol single point, with a search for lower electronic states, in the DFT code, 3 runs (96 to 97 atoms): 206 to 269 s each on 8 vCPUs (AMD EPYC, Intel Xeon).", "RPBE single point, with a search for lower electronic states, in the DFT code, 3 runs (96 to 97 atoms): 230 to 299 s each on 8 vCPUs (AMD EPYC)."]}